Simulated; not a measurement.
{"material": "P6₃/mmc Zr(10-11) on P-4m2 InGaSb₂(100) [zincblende (110)]", "family": "metals on semiconductors and insulators", "design": {"substrate": "InGaSb2", "film": "Zr", "fit": 1}, "method": "One abrupt interface between two stoichiometric slabs in vacuum, at 0 K, with the film strained to the substrate. Indices are on the axes of each space group's standard setting. Each crystal was relaxed beforehand in r²SCAN+rVV10 in VASP. The learned potential PET-MAD ranked its faces and endings, and with D3 chose the arrangement, and but for magnetic metals and some other magnets set the film's thinning and inner displacements and each slab's far face, which DFT holds as they are. r²SCAN+rVV10 in our DFT code (PAW, 480 eV, dipole correction) relaxed up to 6 Å on each side of the interface, and the same atoms of each slab alone, for up to three pairs of endings. The values are those of the pair with the highest work of separation less the cost of its two cuts, which is the potential's less what the bare slabs gain in DFT. Band edges are those of the unstrained bulk crystals in HSE06, plus any spin–orbit shift from r²SCAN in VASP, lined up by the atoms' potentials in each slab's middle, and followed to the interface along any field there.", "check_against_measurements": {"summary": "The barriers were compared with published measurements on 249 pairs, whatever face was measured and with a pair's two barriers related by its measured gap, and were 0.45 eV off for electrons and 0.53 for holes (root mean square), with the largest misses on wide gaps. Their differences between two substrates under one metal beat predicting none, though for electrons only narrowly without the gaps of over 5 eV, but those between two metals on one substrate didn't: they were 0.44 eV off against 0.38, though 70% of those measured at 0.2 eV or more had the right sign. The works were compared with those of 62 pairs, mostly from liquid drops on ceramics or glass and then raised by 28% (the median by which the solid metals' calculated surface energies exceed their liquids' measured surface tensions), and were 0.76 J/m² too high on average, most of all on nitrides, SiC and diamond, and their differences were worse than predicting none (1.04 against 0.54 J/m²). The dipole is unchecked. Where two metals' barriers were calculated to differ by 0.65 eV or more, the measured difference was typically a third of that, so a ranking of metals is the calculation's, and may not hold in real contacts. The 25 electron barriers that were calculated at 0.6 eV or less, with 1.5 eV or more for holes, were 0.5 eV too low on average. About a fifth of the library was added after this comparison: most of its magnets, ordered alloys and semimetals, every crystal of over 24 atoms, and those with Pr, Nd or a noble gas. Eleven electron barriers with those metals, seven of them Cr's, were then 0.77 eV off, or 0.43 without Cr on BN, which was 2.2 eV too low. Three more were stopped unfinished.", "properties": {"electron barrier": {"bar": "missed, with an error in a change of substrate of 0.63 eV, against a bar of 0.40 and 1.31 for predicting no change", "least_change_taken_as_resolved": "0.65 eV"}, "hole barrier": {"bar": "missed, with an error in a change of substrate of 0.80 eV, against a bar of 0.40 and 1.71 for predicting no change", "least_change_taken_as_resolved": "0.8 eV"}}, "failed": {"a barrier's change between two metals on one substrate": "an error of 0.44 eV, against a bar of 0.40 and 0.38 for predicting no change", "work of separation": "an error in a change of 1.04 J/m², against a bar of 0.45 and 0.54 for predicting no change"}}, "known_limit": "Against measurements of liquid metals on crystals with a gap, this method's works of separation did worse than predicting no change. They are those of ideal, clean faces, and can be many times the measured ones, above all on diamond, SiC and nitrides.", "warnings": ["Under this face, InGaSb₂'s ordered cell has planes with unlike shares of In and Ga, where a random alloy's are alike. So its bare levels and the values belong to this ordering and ending, and needn't be the alloy's.", "InGaSb₂ is a small ordered cell, which stands for a crystal whose mixed atoms are usually disordered. Its gap and band edges may differ from a random one's by a few tenths of an eV.", "Nothing tests how far the two crystals would react in time, or whether this interface could be grown. Other faces, endings or oxygen contents can give very different values."], "caution": "Some of these results are doubtful; see the notes after them.", "substrate": {"formula": "InGaSb2", "space_group": "P-4m2", "lattice_lengths_A": [4.445, 4.445, 6.388], "face": "(100)", "cells_in_the_ending": 1, "outer_planes_before_relaxing": "GaSb, InSb at 2.2 Å", "on_the_relaxed_bare_face": "each element's outermost atom lies at a depth of 0.0 Å for Sb, 0.9 Å for Ga and 2.4 Å for In", "hse06_gap_eV": 0.11, "r2scan_rvv10_gap_without_spin_orbit_coupling_eV": 0.06, "spin_orbit_coupling_included": true, "bare_ionisation_energy_eV": 4.59, "bare_electron_affinity_eV": 4.47}, "film": {"formula": "Zr", "space_group": "P6_3/mmc", "lattice_lengths_A": [3.236, 3.236, 5.14], "face": "(10-11)", "cells_in_the_ending": 1, "outer_planes_before_relaxing": "Zr, Zr at 0.4 Å, Zr at 2.5 Å, Zr at 2.9 Å", "note": "The lattice lengths are the unstrained crystal's, and the bare levels the strained film's.", "bare_work_function_eV": 3.85}, "fit": "6 cells of Zr(10-11) on 4 of InGaSb₂(100), with [1-10-1] along [011], in 113.6 Å² and 140 atoms; the film is strained by +2.9% and −2.9% in the plane and +0.0% along its normal", "values": {"electron_barrier_eV": -0.09, "hole_barrier_eV": 0.21, "work_of_separation_J_per_m2": 2.23, "shortest_distance_across_A": 2.7, "interface_dipole_eV": -0.53}, "standard_errors": {"work_of_separation_J_per_m2": 0.03, "electron_barrier_eV": 0.2, "hole_barrier_eV": 0.2, "interface_dipole_eV": 0.22, "shortest_distance_across_A": 0.07}, "definitions": {"electron_barrier_eV": "The substrate's conduction edge less the Fermi level.", "hole_barrier_eV": "The Fermi level less the substrate's valence edge.", "work_of_separation_J_per_m2": "The energy to part the interface into two relaxed slabs, with the film still strained.", "shortest_distance_across_A": "The shortest distance between an atom of the substrate and one of the film.", "interface_dipole_eV": "How far joining raises the film's levels against the substrate's, from where a common vacuum level puts them.", "standard_errors": "Rough allowances for tied endings, a field in a slab, charge in r²SCAN's bands or a semimetal's gap on the k-mesh. They aren't statistical, and leave out the method's own error."}, "search": ["the learned potential PET-MAD, with D3's dispersion, relaxed 32 placings of 2 pairs of endings, and has a work of separation of 2.28 J/m² for this one", "InGaSb₂ ends, before relaxing and in one cell of its face, in GaSb, InSb at 2.2 Å", "Zr ends, before relaxing and in one cell of its face, in Zr, Zr at 0.4 Å, Zr at 2.5 Å, Zr at 2.9 Å", "InGaSb₂'s indices are on its ordered cell's axes, and its (100) is the (110) face of its parent zincblende"], "other_endings": ["in the same DFT with InGaSb₂ ending in InSb, GaSb at 2.2 Å, which ranks 0.05 J/m² behind: electron barrier −0.11 eV, hole barrier 0.22 eV, dipole −0.37 eV and work of separation 2.18 J/m², with a bare ionisation energy of 4.44 eV for InGaSb₂ and Zr–Sb nearest across (its joined cell's furthest atom, of In, moved 1.35 Å; less sure, for charge in r²SCAN's own bands, a negative barrier and a rearranged joined cell)", "another pair of endings ties with the first, in this ranking or in the potential's alone, so its values could have come first"], "bonding": "shortest distance across 2.70 Å (Zr–Ga, the film's atom first); contacts within 1.17 times their covalent radii and 0.7 Å of both atoms' shortest: Zr–Ga 10.6 per nm² at 2.70–3.37 Å, Zr–Sb 14.1 per nm² at 2.84–3.49 Å", "structure": {"cell_A": [[4.445, 6.388, 0.0], [-13.334, 6.388, 0.0], [0.0, 0.0, 46.08]], "symbols": "In Sb Ga Sb In Sb Ga Sb In Sb Ga Sb In Sb Ga Sb In Sb Ga Sb In Sb Ga Sb In Sb Ga Sb In Sb Ga Sb In Sb Ga Sb In Sb Ga Sb In Sb Ga Sb In Sb Ga Sb In Sb Ga Sb In Sb Ga Sb In Sb Ga Sb In Sb Ga Sb In Sb Ga Sb In Sb Ga Sb In Sb Ga Sb In Sb Ga Sb Zr Zr Zr Zr Zr Zr Zr Zr Zr Zr Zr Zr Zr Zr Zr Zr Zr Zr Zr Zr Zr Zr Zr Zr Zr Zr Zr Zr Zr Zr Zr Zr Zr Zr Zr Zr Zr Zr Zr Zr Zr Zr Zr Zr Zr Zr Zr Zr Zr Zr Zr Zr Zr Zr Zr Zr Zr Zr Zr Zr", "substrate_atoms": 80, "positions_from_the_learned_potential_A": [[-8.9, 5.94, 7.69], [-6.67, 10.85, 6.94], [-6.66, 9.63, 9.32], [-8.89, 8.14, 9.38], [-8.89, 6.39, 11.6], [-6.67, 11.07, 11.6], [-6.67, 9.58, 13.82], [-8.89, 8.1, 13.82], [-8.89, 6.39, 16.04], [-6.67, 11.07, 16.04], [-6.67, 9.58, 18.27], [-8.89, 8.1, 18.27], [-8.89, 6.39, 20.49], [-6.67, 11.07, 20.49], [-6.7, 9.59, 22.68], [-8.84, 8.02, 22.75], [-8.95, 6.32, 25.0], [-6.71, 10.96, 24.98], [-6.01, 9.99, 27.33], [-9.66, 7.86, 27.29], [-4.45, 5.94, 7.69], [-6.67, 4.46, 6.94], [-6.66, 3.25, 9.32], [-4.44, 8.14, 9.38], [-4.44, 6.39, 11.6], [-6.67, 4.68, 11.6], [-6.67, 3.19, 13.82], [-4.44, 8.1, 13.82], [-4.44, 6.39, 16.04], [-6.67, 4.68, 16.04], [-6.67, 3.19, 18.27], [-4.44, 8.1, 18.27], [-4.44, 6.39, 20.49], [-6.67, 4.68, 20.49], [-6.72, 3.27, 22.81], [-4.49, 8.16, 22.68], [-4.66, 6.38, 24.78], [-6.71, 4.49, 25.29], [-5.15, 3.26, 27.23], [-4.3, 7.6, 27.32], [-8.9, 12.33, 7.69], [2.22, 4.46, 6.94], [2.23, 3.25, 9.32], [0.0, 1.75, 9.38], [0.0, 0.0, 11.6], [2.22, 4.68, 11.6], [2.22, 3.19, 13.82], [-0.0, 1.71, 13.82], [0.0, 0.0, 16.04], [2.22, 4.68, 16.04], [2.22, 3.19, 18.27], [-0.0, 1.71, 18.27], [0.0, 0.0, 20.49], [2.22, 4.68, 20.49], [-11.04, 9.5, 22.63], [0.06, 1.67, 22.75], [0.05, 0.1, 25.11], [2.33, 4.73, 24.73], [2.36, 4.27, 27.34], [0.09, 2.36, 26.94], [-0.01, 5.94, 7.69], [-2.23, 4.46, 6.94], [-2.22, 3.25, 9.32], [0.0, 8.14, 9.38], [0.0, 6.39, 11.6], [-2.22, 4.68, 11.6], [-2.22, 3.19, 13.82], [0.0, 8.1, 13.82], [0.0, 6.39, 16.04], [-2.22, 4.68, 16.04], [-2.22, 3.19, 18.27], [0.0, 8.1, 18.27], [0.0, 6.39, 20.49], [-2.22, 4.68, 20.49], [-2.19, 3.12, 22.63], [-0.04, 8.18, 22.67], [0.02, 6.25, 24.63], [-2.35, 4.79, 24.64], [-2.65, 3.86, 27.05], [0.28, 6.67, 27.37], [-4.96, 10.55, 39.14], [-6.35, 5.24, 38.72], [-8.61, 6.09, 36.88], [-5.64, 7.19, 36.34], [-7.02, 5.02, 34.36], [-9.96, 5.94, 33.92], [-6.11, 6.88, 31.92], [-8.31, 4.82, 31.4], [-10.42, 5.69, 29.38], [-7.36, 6.93, 28.82], [1.71, 7.36, 39.14], [0.32, 2.04, 38.72], [-1.95, 2.9, 36.88], [1.03, 4.0, 36.34], [-0.36, 1.83, 34.36], [-3.29, 2.74, 33.92], [0.54, 3.77, 31.96], [-1.58, 1.6, 31.46], [-3.61, 2.53, 29.37], [-0.81, 4.06, 29.07], [-10.14, 7.36, 39.14], [-7.09, 8.43, 38.72], [-9.35, 9.28, 36.88], [-6.38, 10.39, 36.34], [-7.76, 8.22, 34.36], [-10.7, 9.13, 33.92], [-6.87, 10.2, 31.94], [-9.0, 7.95, 31.43], [-11.34, 8.82, 29.53], [-8.39, 9.99, 29.03], [-3.48, 4.17, 39.14], [-0.42, 5.24, 38.72], [-2.69, 6.09, 36.88], [0.29, 7.19, 36.34], [-1.1, 5.02, 34.36], [-4.03, 5.94, 33.92], [-0.23, 6.96, 31.86], [-2.49, 4.77, 31.46], [-4.66, 5.52, 29.42], [-1.91, 7.28, 29.1], [2.45, 4.17, 39.14], [-7.83, 11.62, 38.72], [3.24, 6.09, 36.88], [-11.57, 7.19, 36.34], [-8.5, 11.41, 34.36], [1.9, 5.94, 33.92], [-12.0, 6.92, 31.89], [-9.75, 11.07, 31.56], [1.61, 5.69, 29.69], [-0.15, 0.33, 29.05], [-4.22, 7.36, 39.14], [-1.16, 8.43, 38.72], [-3.43, 9.28, 36.88], [-4.9, 4.0, 36.34], [-1.84, 8.22, 34.36], [-4.77, 9.13, 33.92], [-5.44, 3.66, 31.78], [-3.19, 7.91, 31.6], [-5.39, 8.9, 29.71], [-7.39, 3.86, 28.6]], "relaxed_positions_A": [[-8.9, 5.94, 7.69], [-6.67, 10.85, 6.94], [-6.66, 9.63, 9.32], [-8.89, 8.14, 9.38], [-8.89, 6.39, 11.6], [-6.67, 11.07, 11.6], [-6.67, 9.58, 13.82], [-8.89, 8.1, 13.82], [-8.89, 6.39, 16.04], [-6.67, 11.07, 16.04], [-6.67, 9.58, 18.27], [-8.89, 8.1, 18.27], [-8.89, 6.39, 20.49], [-6.67, 11.07, 20.49], [-6.67, 9.59, 22.68], [-8.82, 8.03, 22.73], [-8.94, 6.34, 24.98], [-6.67, 10.96, 24.97], [-6.02, 9.97, 27.35], [-9.62, 7.83, 27.28], [-4.45, 5.94, 7.69], [-6.67, 4.46, 6.94], [-6.66, 3.25, 9.32], [-4.44, 8.14, 9.38], [-4.44, 6.39, 11.6], [-6.67, 4.68, 11.6], [-6.67, 3.19, 13.82], [-4.44, 8.1, 13.82], [-4.44, 6.39, 16.04], [-6.67, 4.68, 16.04], [-6.67, 3.19, 18.27], [-4.44, 8.1, 18.27], [-4.44, 6.39, 20.49], [-6.67, 4.68, 20.49], [-6.68, 3.31, 22.81], [-4.45, 8.18, 22.65], [-4.59, 6.44, 24.79], [-6.66, 4.57, 25.23], [-5.25, 3.14, 27.18], [-4.31, 7.63, 27.36], [-8.9, 12.33, 7.69], [2.22, 4.46, 6.94], [2.23, 3.25, 9.32], [0.0, 1.75, 9.38], [0.0, 0.0, 11.6], [2.22, 4.68, 11.6], [2.22, 3.19, 13.82], [0.0, 1.71, 13.82], [0.0, 0.0, 16.04], [2.22, 4.68, 16.04], [2.22, 3.19, 18.27], [0.0, 1.71, 18.27], [0.0, 0.0, 20.49], [2.22, 4.68, 20.49], [-11.02, 9.52, 22.65], [0.07, 1.71, 22.71], [0.13, 0.11, 25.03], [2.39, 4.74, 24.76], [2.22, 4.21, 27.35], [0.07, 2.2, 27.0], [-0.01, 5.94, 7.69], [-2.23, 4.46, 6.94], [-2.22, 3.25, 9.32], [0.0, 8.14, 9.38], [0.0, 6.39, 11.6], [-2.22, 4.68, 11.6], [-2.22, 3.19, 13.82], [0.0, 8.1, 13.82], [0.0, 6.39, 16.04], [-2.22, 4.68, 16.04], [-2.22, 3.19, 18.27], [0.0, 8.1, 18.27], [0.0, 6.39, 20.49], [-2.22, 4.68, 20.49], [-2.2, 3.13, 22.63], [-0.03, 8.17, 22.67], [0.06, 6.24, 24.64], [-2.32, 4.79, 24.65], [-2.76, 3.85, 27.03], [0.16, 6.65, 27.39], [-4.99, 10.54, 39.21], [-6.38, 5.22, 38.79], [-8.65, 6.07, 36.95], [-5.67, 7.18, 36.41], [-7.05, 5.0, 34.42], [-9.99, 5.92, 33.99], [-6.17, 6.84, 31.95], [-8.37, 4.81, 31.53], [-10.43, 5.66, 29.44], [-7.37, 6.94, 28.88], [1.68, 7.34, 39.21], [0.29, 2.02, 38.79], [-1.98, 2.88, 36.95], [1.0, 3.98, 36.41], [-0.39, 1.81, 34.42], [-3.32, 2.72, 33.99], [0.52, 3.71, 31.99], [-1.63, 1.59, 31.49], [-3.63, 2.56, 29.33], [-0.86, 4.0, 29.03], [-10.17, 7.34, 39.21], [-7.12, 8.41, 38.79], [-9.39, 9.27, 36.95], [-6.41, 10.37, 36.41], [-7.79, 8.2, 34.42], [-10.73, 9.11, 33.99], [-6.89, 10.21, 32.02], [-9.03, 7.99, 31.51], [-11.27, 8.8, 29.54], [-8.35, 9.96, 29.17], [-3.51, 4.15, 39.21], [-0.45, 5.22, 38.79], [-2.72, 6.07, 36.95], [0.26, 7.18, 36.41], [-1.13, 5.0, 34.42], [-4.06, 5.92, 33.99], [-0.25, 6.95, 31.95], [-2.49, 4.72, 31.51], [-4.65, 5.49, 29.46], [-1.95, 7.28, 29.19], [2.42, 4.15, 39.21], [-7.86, 11.61, 38.79], [3.21, 6.07, 36.95], [-11.6, 7.18, 36.41], [-8.54, 11.39, 34.42], [1.86, 5.92, 33.99], [-12.01, 6.92, 31.98], [-9.81, 11.11, 31.64], [1.49, 5.67, 29.73], [-0.15, 0.26, 29.19], [-4.25, 7.34, 39.21], [-1.19, 8.41, 38.79], [-3.46, 9.27, 36.95], [-4.93, 3.98, 36.41], [-1.87, 8.2, 34.42], [-4.8, 9.11, 33.99], [-5.43, 3.62, 31.86], [-3.25, 7.87, 31.69], [-5.37, 8.93, 29.75], [-7.35, 3.88, 28.79]], "largest_force_eV_per_A": 0.062}, "notes_on_the_results": {"warnings": ["r²SCAN inverts InGaSb₂'s bands, at least with spin–orbit coupling, so its shifts are those of its p and s levels at Γ, which were told apart once beforehand. Its edges are less sure for that.", "The Fermi level has reached r²SCAN's own conduction band, whose carriers hold it back, so the barriers are less sure. The edges are read just behind the relaxed atoms.", "A negative barrier's size isn't reliable, since the edges were corrected after the charge had settled, and the k-mesh misses the band's extremum. It means that there is little or no barrier, and that the other is about the gap.", "The joined cell has rearranged, moving an atom of Sb in InGaSb₂ by 1.5 Å, and another search could end elsewhere."]}, "run_times": ["structure search with the learned potential PET-MAD and D3 (140 atoms): 278 s on 16 vCPUs (AMD EPYC).", "r²SCAN+rVV10 potentials and edges of a bulk crystal in our DFT code (4 atoms): 4 s on 16 vCPUs (AMD EPYC).", "HSE06 band edges of a bulk crystal in our DFT code (4 atoms): 6 s on 16 vCPUs (AMD EPYC).", "r²SCAN+rVV10 relaxation of a slab in our DFT code, 5 runs (60 to 140 atoms): 71 to 447 s each on 16 vCPUs (AMD EPYC, Intel Xeon).", "r²SCAN+rVV10 single point of a slab in our DFT code, 5 runs (60 to 140 atoms): 40 to 217 s each on 16 vCPUs (AMD EPYC)."]}